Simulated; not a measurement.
{"formula": "Ti2RuPt5", "space_group": "Pbam", "property": "plasma frequency and Fermi velocity", "method": {"name": "r²SCAN", "program": "The DFT code and BoltzTraP2 26.3.1", "known_error": "In our tests on 28 metals, its plasma frequencies missed the measured ones by 13% in the median and were mostly too high, most of all in the magnets Fe and FeSn, at 1.7 and 2.6 times the measured."}, "notes": ["BoltzTraP2 interpolated the bands from 1017 irreducible k-points. The sums over the Fermi surface are at 300 K, without spin–orbit coupling. The plasma frequency is Drude's, unscreened. All electrons are taken to have one mean free path λ, which isn't calculated. Correlations that make electrons heavier are left out."], "structure": {"cell": {"a": 5.531, "b": 11.072, "c": 3.868}, "sites": [["Ti", "4g", 0.2355, 0.12, 0], ["Ru", "2b", 0, 0, 0.5], ["Pt", "2d", 0, 0.5, 0.5], ["Pt", "4g", 0.2516, 0.8773, 0], ["Pt", "4h", 0.0065, 0.7514, 0.5]], "relaxed_in": "r²SCAN", "starting_structure": "a guess, made by putting other elements into another crystal's structure, and relaxing or resizing it with learned potentials"}, "values": {"plasma_frequency_eV": 3.67, "rms_fermi_velocity_1e5_m_per_s": 3.69, "resistivity_times_mean_free_path_1e-16_ohm_m2": 15.2, "lowest_plasma_frequency_eV": 3.61, "highest_plasma_frequency_eV": 3.72, "resistivity_times_mean_free_path_along_best_axis_1e-16_ohm_m2": 14.7, "resistivity_times_mean_free_path_along_worst_axis_1e-16_ohm_m2": 15.7}, "ground_state": {"method": "r²SCAN", "program": "dft", "energy_above_hull_meV_per_atom": 0, "magnetic_order": "none"}, "notes_on_the_results": {"notes": ["The plasma frequency is 3.72 eV along a, 3.68 along b and 3.61 along c, with a root mean square of 3.67. On their own k-mesh, these sums have 0.56 states per eV and atom at the Fermi level.", "The resistivity times λ is 14.7 × 10⁻¹⁶ Ω m² along b, 15.3 along c and 15.7 along a, with a harmonic mean of 15.2."]}, "run_times": {"this_property": ["r²SCAN single point with band energies, 8 runs (16 atoms, 180 k-points): from 21 s (bands at 508 k-points) to 86 s (bands at 320 k-points) on 16 vCPUs, summing to 6.3 min.", "BoltzTraP2, band interpolation and Boltzmann transport, 4 runs (16 atoms, 11 bands): from 4 s (64 irreducible k-points) to 8 s (1,017 irreducible k-points) on 4 vCPUs, summing to 21 s.", "Together these used 1.7 vCPU-hours."]}}